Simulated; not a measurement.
{"formula": "Ti5VS10", "space_group": "P-1", "property": "orbital make-up of the electronic states", "method": {"name": "r²SCAN, with Löwdin's projections of the states", "program": "our DFT code", "known_error": "In our tests on 61 crystals, our DFT code and VASP agreed within 0.05 eV on a centre and 1 point on a share nine times in ten, but another choice of orbitals often changes a share by 10 to 60% of itself, and typically moves a centre by 0.1 eV, or by 0.3 for an early metal's d and 0.7 for a metal's p."}, "notes": ["Our DFT code projects the states on free atoms' orbitals, made orthogonal by Löwdin's method, and our own script averages over energy, so counts and shares are approximate.", "A shell's centre is the mean energy of the middle 80% of its filled states, over all its element's atoms, and its marks are the means around their 10% and 90% points. Its count includes its share of the bonds, so a formally empty shell has one too.", "Energies are from the Fermi level, and states are counted down to −17 eV. A shell may have gaps between its marks, so its centre is a mean and needn't be a level. Weight in a distant band can pull a mark far out, and the centre too.", "Densities of states are of both spins, and are converged to about 5%, except beside narrow peaks and in dips. Those at the Fermi level are averaged over about 0.1 eV, so beside a steep edge they take in its tail.", "The rest of the states lies in shells that aren't named, such as most elements' outer s, or in no orbital, as between the atoms. Most metals' empty p shells aren't projected on, so their neighbours' counts and shares take in part of that weight.", "The remaining notes are on the crystal's structure and ground state.", "Without a U, r²SCAN can turn an insulating sulfide or selenide with moments into a metal, as r²SCAN did GaV₄S₈ in our tests, though most such metals had no gap in HSE06 either.", "r²SCAN can give a metal moments that are too large, or that the real one lacks, and can choose the wrong order."], "structure": {"cell": {"a": 5.916, "b": 6.787, "c": 8.314, "alpha": 107.07, "beta": 110.89, "gamma": 89.96}, "sites": [["Ti", "1a", 0, 0, 0], ["Ti", "2i", 0.1977, 0.3991, 0.4021], ["Ti", "2i", 0.3937, 0.8066, 0.7897], ["V", "1e", 0.5, 0.5, 0], ["S", "2i", 0.0829, 0.7449, 0.4982], ["S", "2i", 0.1201, 0.6556, 0.8983], ["S", "2i", 0.2868, 0.1514, 0.9024], ["S", "2i", 0.3106, 0.055, 0.2963], ["S", "2i", 0.4845, 0.5441, 0.3001]], "relaxed_in": "r²SCAN", "starting_structure": "a guess, made by putting other elements into another crystal's structure, and relaxing or resizing it with learned potentials"}, "values": {"filled_shells": {"Ti 3d": {"electrons_per_atom": 2.7, "centre_eV": -3.43, "lower_mark_eV": null, "upper_mark_eV": -0.5}, "V 3d": {"electrons_per_atom": 3.8, "centre_eV": -1.93, "lower_mark_eV": -5.6, "upper_mark_eV": -0.5}, "S 3p": {"electrons_per_atom": 4.6, "centre_eV": -3.71, "lower_mark_eV": -5.5, "upper_mark_eV": -1.9}}, "states_at_the_fermi_level_per_eV_per_atom": 0.34, "mean_states_per_eV_per_atom_in_ranges_from_the_fermi_level": {"−1.5 to 0 eV": 0.27, "−0.3 to 0 eV": 0.4, "0 to 0.3 eV": 0.39, "0 to 1.5 eV": 0.83}, "shares_at_the_fermi_level_percent": {"Ti 3d": 74, "S 3p": 14, "V 3d": 7, "the rest": 5}, "states_at_the_fermi_level_per_eV_per_atom_of_its_element": {"Ti 3d": 0.82, "V 3d": 0.37, "S 3p": 0.079}}, "ground_state": {"method": "r²SCAN", "program": "our DFT code", "energy_above_hull_meV_per_atom": 2, "magnetic_order": "antiferromagnetic"}, "notes_on_the_results": {"notes": ["Part of Ti 3d lies far down, among the s bands, which pull its lower mark down to −8.3 eV, so that isn't given as a value.", "Within 1.5 eV of the Fermi level the density of states, per eV and atom and averaged over about 0.1 eV, is highest (1.57) at +1.40 eV. Within 1.5 eV of the Fermi level it is lowest (0.057) at −0.95 eV."]}, "run_times": {"this_property": ["Our DFT code, r²SCAN single point with density of states (32 atoms, 100 k-points, 648-point k-mesh for the density of states, spin-polarised): 6.0 min on 16 vCPUs (AMD EPYC)."]}}